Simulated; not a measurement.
{"material": "P-31m Ta₂N(10-10) on P3₁21 GaPO₄(10-10)", "family": "metals on semiconductors and insulators", "design": {"substrate": "GaPO4", "film": "Ta2N", "fit": 1}, "method": "One abrupt interface between two stoichiometric slabs in vacuum, at 0 K, with the film strained to the substrate. Indices are on the axes of each space group's standard setting. Each crystal was relaxed beforehand in r²SCAN+rVV10 in VASP. The learned potential PET-MAD ranked its faces and endings, and with D3 chose the arrangement, and but for magnetic metals and some other magnets set the film's thinning and inner displacements and each slab's far face, which DFT holds as they are. r²SCAN+rVV10 in our DFT code (PAW, 480 eV, dipole correction) relaxed up to 6 Å on each side of the interface, and the same atoms of each slab alone, for up to three pairs of endings. The values are those of the pair with the highest work of separation less the cost of its two cuts, which is the potential's less what the bare slabs gain in DFT. That pair's bare substrate is then looked up in a table, made once beforehand, of the slabs that this library's calculations relaxed for the same cut of that face. The lowest in the same cell and on the same k-mesh is taken, unless one on another mesh, or in a smaller cell that tiles this one, is clearly lower. Any with more paired anions is passed over. The table's slab is run as it stands, in this cell and on this k-mesh, and here it's 0.29 J/m² lower than the search's own. So the work of separation, the substrate's bare levels and the dipole are that slab's. The bare film is the search's own, and may not be its lowest. The field that carries the joined cell's band edges to the interface is still fitted with the search's own slab. Band edges are those of the unstrained bulk crystals in HSE06, plus any spin–orbit shift, lined up by the atoms' potentials in each slab's middle, and followed to the interface along any field there. The spin–orbit shifts of GaPO₄ are from r²SCAN in VASP.", "check_against_measurements": {"summary": "The barriers were compared with published measurements on 249 pairs, whatever face was measured and with a pair's two barriers related by its measured gap, and were 0.45 eV off for electrons and 0.53 for holes (root mean square), with the largest misses on wide gaps. Their differences between two substrates under one metal beat predicting none, though for electrons only narrowly without the gaps of over 5 eV, but those between two metals on one substrate didn't: they were 0.44 eV off against 0.38, though 70% of those measured at 0.2 eV or more had the right sign. The works were compared with those of 62 pairs, mostly from liquid drops on ceramics or glass and then raised by 28% (the median by which the solid metals' calculated surface energies exceed their liquids' measured surface tensions), and were 0.76 J/m² too high on average, most of all on nitrides, SiC and diamond, and their differences were worse than predicting none (1.04 against 0.54 J/m²). The dipole is unchecked. Where two metals' barriers were calculated to differ by 0.65 eV or more, the measured difference was typically a third of that, so a ranking of metals is the calculation's, and may not hold in real contacts. The 25 electron barriers that were calculated at 0.6 eV or less, with 1.5 eV or more for holes, were 0.5 eV too low on average. About a fifth of the library was added after this comparison: most of its magnets, ordered alloys and semimetals, every crystal of over 24 atoms, and those with Pr, Nd or a noble gas. Eleven electron barriers with those metals, seven of them Cr's, were then 0.77 eV off, or 0.43 without Cr on BN, which was 2.2 eV too low. Three more were stopped unfinished.", "properties": {"electron barrier": {"bar": "missed, with an error in a change of substrate of 0.63 eV, against a bar of 0.40 and 1.31 for predicting no change", "least_change_taken_as_resolved": "0.65 eV"}, "hole barrier": {"bar": "missed, with an error in a change of substrate of 0.80 eV, against a bar of 0.40 and 1.71 for predicting no change", "least_change_taken_as_resolved": "0.8 eV"}}, "failed": {"a barrier's change between two metals on one substrate": "an error of 0.44 eV, against a bar of 0.40 and 0.38 for predicting no change", "work of separation": "an error in a change of 1.04 J/m², against a bar of 0.45 and 0.54 for predicting no change"}}, "known_limit": "Against measurements of liquid metals on crystals with a gap, this method's works of separation did worse than predicting no change. They are those of ideal, clean faces, and can be many times the measured ones, above all on diamond, SiC and nitrides.", "warnings": ["Nothing tests how far the two crystals would react in time, or whether this interface could be grown. Other faces, endings or oxygen contents can give very different values."], "caution": "Some of these results are doubtful; see the notes after them.", "substrate": {"formula": "GaPO4", "space_group": "P3_121", "lattice_lengths_A": [4.842, 4.842, 11.032], "face": "(10-10)", "cells_in_the_ending": 1, "outer_planes_before_relaxing": "O, PO at 1.3 Å, GaO at 1.9 Å, O₂ at 2.4 Å", "on_the_relaxed_bare_face": "each element's outermost atom lies at a depth of 0.0 Å for O, 0.9 Å for P and 1.4 Å for Ga", "hse06_gap_eV": 6.71, "r2scan_rvv10_gap_without_spin_orbit_coupling_eV": 5.38, "spin_orbit_coupling_included": true, "bare_ionisation_energy_eV": 10.13, "bare_electron_affinity_eV": 3.42}, "film": {"formula": "Ta2N", "space_group": "P-31m", "lattice_lengths_A": [5.279, 5.279, 4.923], "face": "(10-10)", "cells_in_the_ending": 1, "outer_planes_before_relaxing": "Ta₂N, Ta₂N at 1.5 Å", "on_the_relaxed_bare_face": "each element's outermost atom lies at a depth of 0.0 Å for N and 0.1 Å for Ta", "note": "The lattice lengths are the unstrained crystal's, and the bare levels the strained film's.", "bare_work_function_eV": 4.22}, "fit": "2 cells of Ta₂N(10-10) on 1 of GaPO₄(10-10), with [0001] along [1-210], in 53.4 Å² and 144 atoms; the film is strained by +4.5% and −1.6% in the plane and −0.6% along its normal", "values": {"electron_barrier_eV": 0.49, "hole_barrier_eV": 6.22, "work_of_separation_J_per_m2": 1.89, "shortest_distance_across_A": 2.15, "interface_dipole_eV": 0.3}, "standard_errors": {"electron_barrier_eV": 0.2, "hole_barrier_eV": 0.2, "interface_dipole_eV": 0.2}, "definitions": {"electron_barrier_eV": "The substrate's conduction edge less the Fermi level.", "hole_barrier_eV": "The Fermi level less the substrate's valence edge.", "work_of_separation_J_per_m2": "The energy to part the interface into two relaxed slabs, with the film still strained.", "shortest_distance_across_A": "The shortest distance between an atom of the substrate and one of the film.", "interface_dipole_eV": "How far joining raises the film's levels against the substrate's, from where a common vacuum level puts them.", "standard_errors": "Rough allowances for tied endings, a field in a slab, charge in r²SCAN's bands or a semimetal's gap on the k-mesh. They aren't statistical, and leave out the method's own error."}, "search": ["the learned potential PET-MAD, with D3's dispersion, relaxed 32 placings, and has a work of separation of 2.33 J/m² for this one, against its own bare slabs", "GaPO₄ ends, before relaxing and in one cell of its face, in O, PO at 1.3 Å, GaO at 1.9 Å, O₂ at 2.4 Å", "Ta₂N ends, before relaxing and in one cell of its face, in Ta₂N, Ta₂N at 1.5 Å"], "other_endings": [], "bonding": "shortest distance across 2.15 Å (Ta–O, the film's atom first); contacts within 1.17 times their covalent radii and 0.7 Å of both atoms' shortest: Ta–O 7.5 per nm² at 2.15–2.28 Å, Ta–Ga 3.7 per nm² at 2.67–2.90 Å", "structure": {"cell_A": [[4.842, 0.0, 0.0], [0.0, 11.032, 0.0], [0.0, 0.0, 50.4]], "symbols": "O O P Ga O O O O Ga P O O O O O O P Ga Ga P O O O O O O Ga P O O O O O O P Ga Ga P O O O O O O Ga P O O O O O O P Ga Ga P O O O O O O Ga P O O O O O O P Ga Ga P O O O O O O Ga P O O O O Ga P O O Ta Ta N Ta Ta N Ta Ta N Ta Ta N Ta Ta N Ta Ta N Ta Ta N Ta Ta N Ta Ta N Ta Ta N Ta Ta N Ta Ta N Ta Ta N Ta Ta N Ta Ta N Ta Ta N Ta Ta N Ta Ta N", "substrate_atoms": 90, "positions_from_the_learned_potential_A": [[4.49, 2.23, 6.71], [2.36, 1.4, 7.85], [3.86, 1.83, 7.96], [1.39, 0.32, 8.83], [4.49, 0.61, 8.74], [3.91, 2.98, 9.06], [3.6, 8.83, 9.03], [1.82, 10.3, 10.18], [3.43, 2.83, 10.74], [2.81, 9.06, 10.23], [1.91, 7.86, 10.66], [1.74, 2.09, 10.9], [3.68, 9.45, 11.52], [3.67, 4.29, 11.72], [4.41, 1.42, 11.94], [4.3, 6.68, 12.04], [1.09, 1.75, 12.26], [1.13, 7.38, 12.18], [3.42, 10.82, 12.61], [3.52, 5.52, 12.63], [1.77, 0.55, 12.91], [2.06, 5.91, 12.82], [1.19, 2.98, 13.15], [1.15, 8.8, 13.37], [4.08, 5.12, 14.02], [4.19, 10.4, 14.21], [0.23, 3.68, 14.54], [0.24, 9.19, 14.54], [4.19, 7.99, 14.87], [4.08, 2.23, 15.06], [1.14, 9.59, 15.71], [1.25, 4.31, 15.91], [2.05, 1.45, 16.24], [1.82, 6.72, 16.24], [3.51, 1.84, 16.43], [3.52, 7.35, 16.44], [1.1, 0.0, 16.84], [1.09, 5.52, 16.84], [4.24, 0.63, 17.03], [4.47, 5.91, 17.04], [3.67, 3.04, 17.36], [3.56, 8.8, 17.56], [1.66, 5.12, 18.21], [1.77, 10.4, 18.4], [2.65, 3.68, 18.73], [2.66, 9.19, 18.73], [1.77, 7.99, 19.07], [1.66, 2.23, 19.26], [3.56, 9.59, 19.91], [3.67, 4.31, 20.1], [4.47, 1.45, 20.43], [4.24, 6.72, 20.44], [1.09, 1.84, 20.63], [1.1, 7.35, 20.63], [3.52, 0.0, 21.03], [3.51, 5.52, 21.03], [1.82, 0.63, 21.23], [2.05, 5.91, 21.23], [1.25, 3.04, 21.56], [1.14, 8.8, 21.75], [4.08, 5.12, 22.4], [4.19, 10.4, 22.59], [0.23, 3.68, 22.93], [0.24, 9.19, 22.93], [4.19, 7.99, 23.26], [4.08, 2.23, 23.45], [1.13, 9.54, 24.15], [1.24, 4.3, 24.31], [2.08, 1.45, 24.69], [1.68, 6.78, 24.37], [3.56, 1.81, 24.83], [3.33, 7.48, 24.74], [1.17, 11.0, 25.26], [1.07, 5.59, 25.09], [4.31, 0.61, 25.41], [4.38, 5.88, 25.34], [3.73, 2.98, 25.84], [3.33, 8.45, 26.23], [1.75, 5.36, 26.45], [1.94, 10.49, 26.83], [3.41, 4.61, 26.51], [2.62, 9.22, 27.38], [1.53, 8.35, 28.03], [3.72, 9.62, 28.36], [4.2, 4.95, 28.06], [4.03, 6.7, 29.81], [0.37, 9.03, 29.39], [3.7, 5.23, 29.48], [2.24, 4.79, 29.64], [4.51, 4.2, 30.38], [1.46, 10.09, 43.54], [3.45, 2.6, 43.55], [2.45, 0.83, 43.69], [3.7, 10.91, 42.2], [1.21, 1.78, 42.19], [0.03, 9.1, 42.26], [3.68, 2.69, 40.66], [1.23, 10.01, 40.66], [2.46, 0.83, 40.69], [1.24, 1.74, 39.15], [3.67, 10.95, 39.16], [2.46, 9.11, 39.14], [3.69, 2.68, 37.64], [1.22, 10.02, 37.64], [0.04, 0.83, 37.64], [3.68, 10.95, 36.1], [1.24, 1.74, 36.11], [2.45, 3.58, 36.14], [1.23, 10.02, 34.6], [3.68, 2.68, 34.61], [2.46, 0.83, 34.57], [3.74, 10.93, 33.05], [1.21, 1.78, 33.07], [0.04, 3.62, 33.03], [3.49, 2.62, 31.68], [1.47, 10.09, 31.67], [2.48, 0.85, 31.58], [1.46, 4.57, 43.54], [3.45, 8.12, 43.55], [2.45, 6.35, 43.69], [3.7, 5.39, 42.2], [1.21, 7.29, 42.19], [0.03, 3.59, 42.26], [3.68, 8.2, 40.66], [1.23, 4.49, 40.66], [2.46, 6.35, 40.69], [1.24, 7.26, 39.15], [3.67, 5.44, 39.16], [2.46, 3.59, 39.14], [3.69, 8.19, 37.64], [1.22, 4.51, 37.64], [0.04, 6.35, 37.64], [3.67, 5.42, 36.15], [1.23, 7.27, 36.13], [2.46, 9.11, 36.13], [1.23, 4.49, 34.64], [3.68, 8.22, 34.61], [2.45, 6.36, 34.64], [3.71, 5.43, 33.22], [1.18, 7.25, 33.13], [0.03, 9.09, 32.97], [3.61, 7.96, 31.59], [1.39, 4.6, 31.61], [2.44, 6.3, 31.81]], "relaxed_positions_A": [[4.49, 2.23, 6.71], [2.36, 1.4, 7.85], [3.86, 1.83, 7.96], [1.39, 0.32, 8.83], [4.49, 0.61, 8.74], [3.91, 2.98, 9.06], [3.6, 8.83, 9.03], [1.82, 10.3, 10.18], [3.43, 2.83, 10.74], [2.81, 9.06, 10.23], [1.91, 7.86, 10.66], [1.74, 2.09, 10.9], [3.68, 9.45, 11.52], [3.67, 4.29, 11.72], [4.41, 1.42, 11.94], [4.3, 6.68, 12.04], [1.09, 1.75, 12.26], [1.13, 7.38, 12.18], [3.42, 10.82, 12.61], [3.52, 5.52, 12.63], [1.77, 0.55, 12.91], [2.06, 5.91, 12.82], [1.19, 2.98, 13.15], [1.15, 8.8, 13.37], [4.08, 5.12, 14.02], [4.19, 10.4, 14.21], [0.23, 3.68, 14.54], [0.24, 9.19, 14.54], [4.19, 7.99, 14.87], [4.08, 2.23, 15.06], [1.14, 9.59, 15.71], [1.25, 4.31, 15.91], [2.05, 1.45, 16.24], [1.82, 6.72, 16.24], [3.51, 1.84, 16.43], [3.52, 7.35, 16.44], [1.1, 0.0, 16.84], [1.09, 5.52, 16.84], [4.24, 0.63, 17.03], [4.47, 5.91, 17.04], [3.67, 3.04, 17.36], [3.56, 8.8, 17.56], [1.66, 5.12, 18.21], [1.77, 10.4, 18.4], [2.65, 3.68, 18.73], [2.66, 9.19, 18.73], [1.77, 7.99, 19.07], [1.66, 2.23, 19.26], [3.56, 9.59, 19.91], [3.67, 4.31, 20.1], [4.47, 1.45, 20.43], [4.24, 6.72, 20.44], [1.09, 1.84, 20.63], [1.1, 7.35, 20.63], [3.52, 0.0, 21.03], [3.51, 5.52, 21.03], [1.82, 0.63, 21.23], [2.05, 5.91, 21.23], [1.25, 3.04, 21.56], [1.14, 8.8, 21.75], [4.08, 5.12, 22.4], [4.19, 10.4, 22.59], [0.23, 3.68, 22.93], [0.24, 9.19, 22.93], [4.19, 7.99, 23.26], [4.08, 2.23, 23.45], [1.13, 9.57, 24.12], [1.27, 4.31, 24.26], [2.09, 1.42, 24.66], [1.69, 6.79, 24.37], [3.56, 1.81, 24.84], [3.35, 7.47, 24.78], [1.19, 10.99, 25.32], [1.08, 5.59, 25.09], [4.33, 0.61, 25.4], [4.38, 5.86, 25.32], [3.72, 2.98, 25.83], [3.39, 8.54, 26.18], [1.75, 5.34, 26.44], [2.01, 10.54, 26.85], [3.41, 4.59, 26.56], [2.7, 9.25, 27.4], [1.62, 8.37, 28.01], [3.83, 9.66, 28.32], [4.23, 4.94, 28.06], [4.08, 6.66, 29.83], [0.47, 9.06, 29.46], [3.73, 5.21, 29.51], [2.26, 4.78, 29.64], [4.55, 4.14, 30.35], [1.5, 10.08, 43.54], [3.49, 2.59, 43.54], [2.5, 0.82, 43.69], [3.74, 10.9, 42.19], [1.25, 1.77, 42.19], [0.08, 9.09, 42.26], [3.72, 2.68, 40.65], [1.27, 10.0, 40.65], [2.5, 0.82, 40.69], [1.29, 1.73, 39.15], [3.71, 10.94, 39.15], [2.5, 9.1, 39.14], [3.73, 2.66, 37.64], [1.26, 10.01, 37.64], [0.08, 0.82, 37.64], [3.72, 10.95, 36.12], [1.28, 1.71, 36.13], [2.5, 3.57, 36.15], [1.28, 9.98, 34.57], [3.71, 2.68, 34.58], [2.5, 0.82, 34.59], [3.79, 10.96, 33.05], [1.23, 1.75, 33.08], [0.08, 3.62, 33.01], [3.52, 2.63, 31.71], [1.5, 10.07, 31.71], [2.51, 0.86, 31.67], [1.5, 4.56, 43.54], [3.49, 8.11, 43.54], [2.5, 6.34, 43.69], [3.74, 5.38, 42.19], [1.25, 7.28, 42.19], [0.08, 3.58, 42.26], [3.72, 8.19, 40.65], [1.27, 4.48, 40.65], [2.5, 6.34, 40.69], [1.29, 7.25, 39.15], [3.71, 5.43, 39.15], [2.5, 3.58, 39.14], [3.73, 8.18, 37.64], [1.26, 4.5, 37.64], [0.08, 6.34, 37.64], [3.72, 5.43, 36.16], [1.28, 7.25, 36.14], [2.49, 9.1, 36.13], [1.28, 4.46, 34.61], [3.72, 8.23, 34.59], [2.5, 6.33, 34.64], [3.76, 5.44, 33.2], [1.25, 7.23, 33.11], [0.06, 9.07, 32.98], [3.66, 7.99, 31.59], [1.42, 4.61, 31.61], [2.5, 6.29, 31.82]], "largest_force_eV_per_A": 0.063}, "notes_on_the_results": {"warnings": ["Alone, the slab of GaPO₄ has states deep in its gap, as a face that isn't fully reconstructed does. Its bare levels, the dipole and the work may therefore be far from a real surface's, and so may the line-up where the crystals hardly bond.", "The Fermi level has reached r²SCAN's own conduction band, whose carriers hold it back, so the barriers are less sure. The edges are read just behind the relaxed atoms.", "The joined cell has rearranged, moving an atom of Ga in GaPO₄ by 1.9 Å, and another search could end elsewhere.", "Alone, the slab of GaPO₄ has rearranged, moving an atom of O by 1.8 Å. Its bare levels are that slab's, and the work is measured against it.", "The method joins the film to the table's slab again only where under 0.5 J/m² of work is left, so this joined cell is the search's own, and may not be the lowest. A lower one would have a higher work, and could have another line-up and dipole.", "The comparison with measurements had each search's own bare slabs and joined cell, so it doesn't test a work that is found this way."]}, "run_times": ["structure search with the learned potential PET-MAD and D3 (144 atoms): 405 s on 16 vCPUs (Intel Xeon).", "r²SCAN+rVV10 potentials and edges of a bulk crystal in our DFT code (18 atoms): 11 s on 16 vCPUs (AMD EPYC).", "HSE06 band edges of a bulk crystal in our DFT code (18 atoms): 16 s on 16 vCPUs (AMD EPYC).", "r²SCAN+rVV10 relaxation of a slab in our DFT code, 3 runs (54 to 144 atoms): 61 to 677 s each on 16 vCPUs (AMD EPYC, Intel Xeon).", "r²SCAN+rVV10 single point of a slab in our DFT code (144 atoms): 166 s on 60 vCPUs (AMD EPYC).", "r²SCAN+rVV10 single point of a slab in our DFT code, 2 runs (54 to 90 atoms): 74 to 136 s each on 16 vCPUs (AMD EPYC).", "r²SCAN+rVV10 single point of the table's slab in our DFT code (90 atoms): 263 s on 16 vCPUs (Intel Xeon).", "HSE06 band edges of GaPO₄, at listed points and over the zone, in our DFT code (18 atoms): 26 s on 16 vCPUs (AMD EPYC)."]}